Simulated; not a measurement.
{"series": "Adsorption of H2S on the Cl-ended (100) faces of Si and Ge", "what_changes": "the share of Ge", "about": "These values are gathered from the members' own records, and the series may have further members that aren't given here. A pair of members is compared in the methods that have both. The methods disagree on it if two put it in opposite orders, each by more than any stated margin, and it's otherwise too close to tell if one is within that margin. Signs are counted likewise. A percentage is null where the mean size is within the margin. Agreement between methods doesn't show that they're right.", "quantities": [{"quantity": "adsorption energy, in eV", "methods_and_checks": ["Plane-wave PAW DFT, with one adsorbate in a periodic slab's cell. A learned potential proposed the poses, r²SCAN+rVV10 relaxed the best, and the other functionals took its lowest structure, which they relaxed again on metals and left as it was elsewhere, so another form may be lower in them. Each value is for the lowest structure found in which the adsorbate stays whole, counted from the clean slab and the free adsorbate, and is negative for binding. A member that reacted in every start, or in effect in its lowest structure, is missing. Reactions weren't searched for and no barrier was calculated, so a member with no remark on a lower product may be only metastable too. Members can also differ in their cell, as each one's coverage shows, and unlike surfaces in their slab's thickness and in how fully they're ended."], "members": [{"member": "Si(100)-(2×1), with one Cl on each dimer atom", "note": "0.8 per nm²; no bond to the surface; its class is unchecked against measurements", "r²SCAN+rVV10": -0.17, "rev-vdW-DF2": -0.14, "RPBE-D3": -0.16, "HSE06-D3": -0.18, "ωB97M-V": -0.17}, {"member": "Si₀.₅Ge₀.₅(100)-(2×1), with one Cl on each dimer atom", "note": "0.8 per nm²; no bond to the surface; its class is unchecked against measurements", "r²SCAN+rVV10": -0.17, "rev-vdW-DF2": -0.15, "RPBE-D3": -0.16, "HSE06-D3": -0.19, "ωB97M-V": -0.17}, {"member": "Ge(100)-(2×1), with one Cl on each dimer atom", "note": "0.8 per nm²; no bond to the surface; its class is unchecked against measurements", "r²SCAN+rVV10": -0.18, "rev-vdW-DF2": -0.15, "RPBE-D3": -0.16, "HSE06-D3": -0.19, "ωB97M-V": -0.17}], "agreement": {"margin": 0.05, "all methods": {"on_each_member's_sign": {"agree": 3, "disagree": 0}, "on_each_pair's_order": {"agree": 0, "disagree": 0, "too_close_to_tell": 3}}, "rev-vdW-DF2 against r²SCAN+rVV10": {"on_each_member's_sign": {"agree": 3, "disagree": 0}, "on_each_pair's_order": {"agree": 0, "disagree": 0, "too_close_to_tell": 3}, "mean_difference": 0.0267, "mean_absolute_difference_as_percent_of_the_mean_size": 15.4, "mean_absolute_difference_in_changes_between_members_as_percent_of_their_mean_size": null}, "RPBE-D3 against r²SCAN+rVV10": {"on_each_member's_sign": {"agree": 3, "disagree": 0}, "on_each_pair's_order": {"agree": 0, "disagree": 0, "too_close_to_tell": 3}, "mean_difference": 0.0133, "mean_absolute_difference_as_percent_of_the_mean_size": 7.7, "mean_absolute_difference_in_changes_between_members_as_percent_of_their_mean_size": null}, "HSE06-D3 against r²SCAN+rVV10": {"on_each_member's_sign": {"agree": 3, "disagree": 0}, "on_each_pair's_order": {"agree": 0, "disagree": 0, "too_close_to_tell": 3}, "mean_difference": -0.0133, "mean_absolute_difference_as_percent_of_the_mean_size": 7.7, "mean_absolute_difference_in_changes_between_members_as_percent_of_their_mean_size": null}, "ωB97M-V against r²SCAN+rVV10": {"on_each_member's_sign": {"agree": 3, "disagree": 0}, "on_each_pair's_order": {"agree": 0, "disagree": 0, "too_close_to_tell": 3}, "mean_difference": 0.00333, "mean_absolute_difference_as_percent_of_the_mean_size": 1.9, "mean_absolute_difference_in_changes_between_members_as_percent_of_their_mean_size": null}}}]}